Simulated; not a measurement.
{"film": "amorphous In–Ga–Zn oxide (In:Ga:Zn = 1:3:6)", "defect": "one Cl in place of an O", "series": "Cl atoms in place of O in amorphous In–Ga–Zn oxide (In:Ga:Zn = 1:3:6), from site to site", "method": "Plane-wave PAW DFT in our DFT code, at the one k-point (¼, ¼, ¼) and at the film's own fixed lattice. r²SCAN found the structures, with the middle of a smooth cutoff at 330 eV in the searches and then at 540 eV. HSE06, DD-PBE0 and HISS are single points at those structures, at 510 eV. DD-PBE0 has 1/ε∞ = 0.288 of exact exchange, by the film's calculated ε∞, and HISS is a double range-separated hybrid. An even number of electrons was relaxed without spin, and then tested for a lower magnetic state in r²SCAN, but not in the hybrids. \"HSE06, relaxed\" is no single point, but has each structure converged again in HSE06. At each charge DFT relaxed starting structures about the site. Where a first round of those gave a form of the wanted sort, with an even number of electrons, a learned potential proposed more. The lowest form of that sort was taken, which needn't be the lowest in the cell. Where hops were searched, it then settled, step by step, into any lower minimum that it reaches with its charge kept, either over less than 0.2 eV or, if that minimum is no hop away, by a way no higher than its lowest hop. The film wasn't annealed about it. At +1 it's the ion Cl⁻ at the chosen O's site, or within 2.5 Å of it. At −1, r²SCAN searched for a form that traps two further electrons on metals, of which one lies within 4.2 Å of that site or of the ion. Where there is none, or the level (+1/−1) lies over the conduction edge, it's a shallow donor as far as this search shows, and any such trap is at most metastable. Its starts had the ion at or beside its site, so that form and level are for an ion that has had no time to diffuse away. Parting into a neutral vacancy and a distant ion is often lower, and is estimated apart, where both were calculated. That adds the vacancy's formation energy to that of the added ion that is its cell's lowest in r²SCAN, with no interaction or barrier. Charge 0 wasn't searched, since all three traps of one electron that we tested gave it to the band in a larger cell. A hop moves the defect by over 1.5 Å, or changes which anions are bonded to each other. It keeps its charge all the way, and in r²SCAN has a barrier back of at least 0.15 eV. Ways on which the charge leaves for a band weren't aimed at, and don't count. A move of under 2.5 Å counts only if the ion both loses a metal and gains one. Changing places with an O was hardly searched. A hop may only cross the void that it's in, and leaving that can take several times as much, so the lowest doesn't show how mobile it is. Its hops were aimed at places between the film's atoms. Most leave its own site vacant, though an O may move in. Those by way of a second vacancy, which may be far lower, weren't searched. A hop's barrier is r²SCAN's highest saddle over the start, with no zero-point energy or correction for images. Where it has several, those within 0.1 eV of that one were tested too, and some lower ones, as where its prefactor is large. Its rate adds the waiting time over any of them that lengthens the wait by a quarter or more in some method. An untested one may still be the slowest. A rate is along that one way, and counts no time in any minimum but the start. A hop's end may fall further. A single hop may be undone, so these aren't the activation energies of diffusion. Climbing-image nudged elastic bands (NEBs) ran towards the likeliest neighbouring minima. A saddle was sought at each hump, and any that converged was relaxed down both sides, until saddles, or NEBs with no hump, joined the two ends, or a few rounds had run. The lowest hops found are given, with each sort of end in turn. Rates are from harmonic transition-state theory with quantum modes and no thermal expansion, times Skodje and Truhlar's tunnelling factor for a parabolic barrier. A prefactor is one saddle's rate divided by exp(−barrier/kT), so it includes the zero-point energy, which the barrier leaves out. Every method's rate has r²SCAN's prefactor, in which any other mode within 15 cm⁻¹ of zero counts as 15. The modes are the whole cell's, at the lower cutoff. Structures and charges are r²SCAN's. A way that was still unjoined after a few rounds of NEBs was dropped, unless those put it under every joined hop, in which case more were run. In, Ga and Zn count as bonded to O, F or N within 2.65, 2.35 and 2.5 Å, and to Cl within 0.35 more. Two anions are bonded within 2.1 Å, or 2.3 with Cl. A metal's count of O leaves out an added O₂. Its bond to O is broken or made if it passes that length by 0.15 Å on both sides.", "film's_making": "The film is modelled by 8 cubic, periodic and stoichiometric cells of 154 atoms, with no surface and no hydrogen of their own. A learned potential cooled each from a melt, at 10 K/ps from 1,900 to 700 K, at no pressure. r²SCAN relaxed the cells to zero pressure, though a cube keeps a shear stress of about 1 GPa, and aged them: it put a vacancy (neutral, and +2) or a proton at each O, or a hydride beside each metal atom, relaxed, undid that and relaxed again, and kept any form that was over 0.04 eV lower with no O–O or metal–metal bond. A wider search can still find lower ones. A sputtered or ALD film isn't made so, and its structure may differ.", "known_errors": "At 14 sites of seven such defects in two compositions, r²SCAN's search was repeated with about twice the starts and paths. Two, of F and Cl in an O's place, found lower starts and hadn't ended. Of the others' 14 lowest barriers, eight stayed within 0.05 eV, and six fell, by 3 to 23%, so a lower hop is often missed. Converged again in cells four times as large, in r²SCAN at the lower cutoff, 13 barriers moved by 0.06 eV (root mean square; 4% of their mean), and one of them by about 20%. Another, which moves 26 atoms, didn't converge there. At the same structures, 94 r²SCAN barriers, none of them O₂'s, differed in VASP by 0.05 eV (root mean square; 4% of their mean), and the oxide ion's by 9%. Against the RPA at the same structures, 131 barriers of F, Cl, N₂ and the oxide ion differed by 8% in r²SCAN, 4% in HSE06, 5% in DD-PBE0 and 14% in HISS (root mean squares, over their mean of 1.3 eV). These defects' prefactors weren't tested, and nor was the harmonic approximation.", "lab_check": "We know of no measured barrier or rate that is surely this defect's, so these values are unchecked.", "cell": {"atoms": "In7 Ga21 Zn42 O84", "side_Å": 12.53, "film's_density_g/cm³": 5.44}, "site": "cell 1, site 139 (InGaZn), an O that was chosen at random, apart from its cell's others", "charges": [{"charge": "+1", "start": {"it_is": "a chloride ion", "its_anions": [{"atom": "Cl", "its_metals_(and_how_many_O_each_has)": "Ga at 2.30 Å (3 O), Zn at 2.57 Å (3 O), In at 2.74 Å (4 O)", "Bader_charge_e": -0.63}]}, "search": "18 relaxations at neighbouring places, 9 NEBs and 7 saddles, some of which may be the same", "hops": [{"hop": "Cl moves to another place", "its_move_Å": 3.21, "its_metals": {"kept": "Zn", "lost": "InGa", "gained": "Zn2"}, "from_its_site_at_the_start_and_the_end_Å": [0.4, 3.0], "an_O_ends_within_1_Å_of_where_it_was": false, "saddles_on_the_way": 1, "film's_change": {"furthest_move": "Cl by 3.21 Å", "move_over_0.5_Å": "1 Cl, 7 O, 3 Zn and 2 Ga", "bonds_broken": "1 In–O and 2 Zn–O", "bonds_made": "2 Ga–O and 1 Zn–O"}, "saddle": {"its_unstable_mode_moves_most": "Cl", "its_anions": [{"atom": "Cl", "its_metals_(and_how_many_O_each_has)": "Zn at 2.21 Å (3 O)", "Bader_charge_e": -0.66}], "atoms_within_3.5_Å_of_the_moving_Cl_xyz": "Cl 0.00 0.00 0.00; Zn -2.15 -0.50 0.15; O 2.29 1.69 -0.37; Ga 0.89 2.82 0.06; O -1.77 -1.33 2.00; Zn -0.46 -2.64 1.59; O 1.82 -0.29 -2.78; O 0.65 2.70 1.89; O -1.16 0.14 -3.24; O -2.75 -1.74 -1.20; Zn -0.93 -0.14 3.35", "imaginary_wavenumber_cm⁻¹": 71}, "end": {"it_is": "a chloride ion", "its_anions": [{"atom": "Cl", "its_metals_(and_how_many_O_each_has)": "Zn at 2.41 Å (3 O), Zn at 2.42 Å (3 O), Zn at 2.64 Å (4 O)", "Bader_charge_e": -0.66}]}, "end_over_the_start_eV": {"r²SCAN": 1.01, "HSE06": 1.11, "DD-PBE0": 1.13, "HISS": 1.2, "HSE06, relaxed": 1.1}, "barrier_eV": {"r²SCAN": 1.22, "HSE06": 1.33, "DD-PBE0": 1.34, "HISS": 1.41, "HSE06, relaxed": 1.33}, "barrier's_range_across_methods": {"eV": 0.19, "percent_of_their_mean": 14}, "zero-point_change_eV": 0.02, "rates": {"100 °C": {"prefactor_THz": 1.1, "log10_of_the_rate_per_second": {"r²SCAN": -4.4, "HSE06": -5.9, "DD-PBE0": -6.1, "HISS": -7.0, "HSE06, relaxed": -5.9}, "range_in_decades": 2.6}, "250 °C": {"prefactor_THz": 1.2, "log10_of_the_rate_per_second": {"r²SCAN": 0.3, "HSE06": -0.7, "DD-PBE0": -0.9, "HISS": -1.5, "HSE06, relaxed": -0.7}, "range_in_decades": 1.8}, "400 °C": {"prefactor_THz": 1.2, "log10_of_the_rate_per_second": {"r²SCAN": 3.0, "HSE06": 2.1, "DD-PBE0": 2.0, "HISS": 1.5, "HSE06, relaxed": 2.2}, "range_in_decades": 1.4}}, "notes": ["Much of the cell rearranges on the way, so its barrier and prefactor may depend strongly on the cell's size."]}]}], "note_on_the_runs": "A run of rough relaxations has up to four, with the time of all and the steps of the longest.", "run_times": ["rough r²SCAN relaxations of a search, in our DFT code, 5 runs (154 atoms): 974 to 1,797 s each on 4 vCPUs (Intel Xeon).", "rough r²SCAN bands, with their saddles and descents, in our DFT code, 9 runs (154 atoms): 380 to 2,566 s each on 4 vCPUs (AMD EPYC, Intel Xeon).", "r²SCAN saddle search and single point, in our DFT code (154 atoms): 516 s on 8 vCPUs (Intel Xeon).", "single points in HSE06, DD-PBE0, HISS, with the search for lower states, in our DFT code, 2 runs (154 atoms): 683 to 1,828 s each on 16 vCPUs (AMD EPYC, Intel Xeon).", "HSE06 saddle search and single point, in our DFT code (154 atoms): 617 s on 16 vCPUs (AMD EPYC).", "r²SCAN relaxation and single point, in our DFT code (154 atoms): 434 s on 8 vCPUs (Intel Xeon).", "HSE06 relaxation and single point, in our DFT code (154 atoms): 1,257 s on 16 vCPUs (Intel Xeon).", "the whole cell's rough r²SCAN force constants, by finite differences, in our DFT code, 2 runs (154 atoms): 160 to 167 s each on one H100."]}